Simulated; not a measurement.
{"title": "Diffusion of Al through ZrB₂, as an interstitial", "series": ["Al in conducting borides, oxides and phosphides, between the sites", "Guests in ZrB₂, between the sites"], "method": "Plane-wave PAW DFT in our DFT code, in a neutral periodic cell of the ideal crystal, of fixed size, at 0 K, with no zero-point energy or spin–orbit coupling. The learned potentials PET-MAD-S 1.6 and PET-OMat-S 1.0 proposed starting structures, and give none of the values. r²SCAN relaxed them with quicker settings: a 2×2×2 k-mesh, a smearing of 0.2 eV, coarser grids, larger cores for a host's late metals, and plane waves that fade out around 390 eV. r²SCAN's energies are single points at those structures, on a 5×5×5 mesh (interpolated from a coarser one) with that cutoff at 390 eV and a search for lower electronic and magnetic states, and are extrapolated from a smearing of 0.1 eV to none. PBEsol, RPBE and optB86b-vdW gave single points on the coarse mesh, with spin only where r²SCAN has moments and with those structures stretched to each one's own lattice, and take r²SCAN's correction for the mesh. HSE06 did likewise at r²SCAN's lattice, for r²SCAN's lowest form and highest saddle alone, though a hybrid on so coarse a mesh is unreliable in a conductor.", "search": "As the barrier was high, each potential led a search of its own. In the one that is kept, the potential found 17 forms and tried 110 paths between them. Over both, r²SCAN made 67 relaxations, screened the saddles that could matter by single points, and made 54 climbing-image elastic bands, from bent starts. No saddle's vibrations were calculated. The search lets the guest push out a host atom that stays near, but adds no other defect to the ideal crystal. This is diffusion through the perfect lattice, while in a real film grain boundaries are often much faster.", "definitions": "The migration barrier is the highest saddle of the lowest path found on which the guest can travel without end, over the defect's lowest form. The highest saddle over the guest's own element is the solution energy plus the barrier. The guest comes from face-centred cubic Al. A relaxation volume is by how much the defect would swell the crystal at a fixed shape (which the bulk modulus also assumes), and directions are on the conventional cell's three axes.", "known_errors": "Interstitials' barriers in compounds haven't been checked against measurements. In tests, a final mesh 1.6 times as dense moved 9 barriers by 0.01 eV on average (0.4% of their size, and 0.03 eV at most), and 21 vacancies' formation energies by 0.03 eV on average (1.4% of their size, and 0.13 eV at most). Cells of twice the size moved 14 barriers by 0.09 eV on average (3.0% of their size, and 0.39 eV at most), and 12 vacancies' formation energies by 0.07 eV on average (2.3% of their size, and 0.29 eV at most). VASP in our DFT code's place moved 7 barriers by 0.01 eV on average (0.3% of their size, and 0.02 eV at most), and 4 vacancies' formation energies by 0.01 eV on average (0.3% of their size, and 0.02 eV at most). The search can miss a lower path or form. Of 53 routes that a test searched again, twice as hard and with other potentials, 4 ended with a saddle or a resting form over 0.1 eV lower, and 2 with one that much higher, by up to 23% of the barrier. ", "doubts": ["Some of these results are doubtful; see the notes after them."], "host": {"name": "ZrB₂", "structure": "AlB₂ type", "space_group": "P6/mmm (191)", "r²SCAN lattice constants, Å": [3.168, 3.168, 3.551], "r²SCAN bulk modulus, GPa": 243, "supercell": "192 sites, at least 12.67 Å from their images", "formation energy, eV per atom": {"r²SCAN": -1.07, "PBEsol": -1.08, "RPBE": -1.0, "optB86b-vdW": -1.05}, "r²SCAN mean Bader charges, e": {"Zr": 1.65, "B": -0.83}, "r²SCAN chemical potentials, in eV from the pure elements'": {"Zr-rich": {"Zr": 0.0, "B": -1.6}, "B-rich": {"Zr": -3.2, "B": 0.0}}}, "values": {"migration barrier, eV": {"r²SCAN": 4.29, "PBEsol": 3.87, "RPBE": 4.17, "optB86b-vdW": 4.05, "HSE06": 4.37}, "solution energy, eV": {"r²SCAN": 8.09, "PBEsol": 8.26, "RPBE": 7.87, "optB86b-vdW": 7.96}, "highest saddle over the guest's own element, eV": {"r²SCAN": 12.38, "PBEsol": 12.14, "RPBE": 12.04, "optB86b-vdW": 12.02}, "directions": "That barrier is for travel in all three dimensions.", "with the guest never resting on a host atom's site": {"lowest such form over the lowest of all, eV": {"r²SCAN": 3.65, "PBEsol": 3.54, "RPBE": 3.64, "optB86b-vdW": 3.62}, "migration barrier from that form, eV": {"r²SCAN": 0.64, "PBEsol": 0.34, "RPBE": 0.53, "optB86b-vdW": 0.44}}, "agreement": "r²SCAN, PBEsol, RPBE and optB86b-vdW put the migration barrier from 3.87 to 4.29 eV, a spread of 10% of r²SCAN's value."}, "rates": {"about": "Each is log₁₀ of a rate in s⁻¹, as ν exp(−E/kT) with that functional's energy. ν is 9.2 THz, the frequency in a sine-shaped well of the limiting hop's r²SCAN height, length and mass. That leaves out the entropy and the number of equivalent hops, which can add two or more decades, and an error of 0.1 eV is 0.75 decades at 400 °C.", "one interstitial's passages over the highest saddle": {"100 °C": {"r²SCAN": -45.0, "PBEsol": -39.4, "RPBE": -43.3, "optB86b-vdW": -41.8}, "400 °C": {"r²SCAN": -19.2, "PBEsol": -16.0, "RPBE": -18.2, "optB86b-vdW": -17.4}, "800 °C": {"r²SCAN": -7.2, "PBEsol": -5.2, "RPBE": -6.6, "optB86b-vdW": -6.1}}}, "the lowest form, in r²SCAN": {"form": "The guest is on a site of B, 0.05 Å from its centre. Empty or shared site: B (1.8 Å from the guest). An atom of B (2.1 Å from the guest) lies off the sites, 1.44 Å from an atom of B. An atom of B (2.1 Å from the guest) lies off the sites, 1.44 Å from an atom of B.", "guest's nearest atoms' distances, Å": {"B": [2.05, 2.05, 2.07, 2.08], "Zr": [2.63, 2.64]}, "guest's moment, μB": 0.0, "relaxation volume, Å³": 24.0, "atoms around the guest (x y z from it, Å)": "B -1.79 -1.00 0.00; B -0.03 2.05 0.00; B 2.04 -0.35 0.00; B 1.33 -1.60 0.00; Zr -1.66 0.96 -1.81; Zr -1.66 0.96 1.81; Zr -0.10 -1.91 1.85; Zr -0.10 -1.91 -1.85; Zr 1.60 1.04 -1.85; Zr 1.60 1.04 1.85; B -3.24 0.01 0.00; B -1.62 2.80 0.00; B 1.57 2.84 0.00; B -1.68 -2.78 0.00; B 3.42 0.30 0.00; B 1.45 -3.11 0.00"}, "the highest saddle, in r²SCAN": {"on a hop in which": "an atom of B moves 2.52 Å and the guest moves 2.1 Å", "guest's nearest atoms' distances, Å": {"B": [1.94, 2.12, 2.21, 2.45, 2.5], "Zr": [2.19, 2.2, 2.32]}, "guest's Bader charge, e": 1.74, "guest's Bader volume, Å³": 5.2, "guest's moment, μB": 0.0, "relaxation volume, Å³": 18.9, "atoms around the guest (x y z from it, Å)": "B 0.25 0.10 1.92; B 0.23 0.10 -2.11; Zr -1.73 1.31 -0.32; Zr 0.31 -2.16 -0.32; B -1.36 -0.81 1.54; Zr 2.01 1.12 -0.30; B 0.20 1.92 1.51; B 1.80 -0.83 1.52; B -1.36 -0.81 -2.02; B 0.21 1.95 -2.05; B 1.82 -0.84 -2.05; B -2.97 0.12 1.53; B -1.36 -2.68 1.53; Zr -2.93 -1.72 -0.26"}, "path": {"about": "Energies here are r²SCAN's with the quicker settings, over form A, which is the lowest with the final ones. These hops can be repeated without end, and each round advances the guest by 3.55 Å along [0 0 1] on average.", "forms": {"A": {"energy, eV": 0.0, "form": "The guest is on a site of B, 0.05 Å from its centre. Empty or shared site: B (1.8 Å from the guest). An atom of B (2.1 Å from the guest) lies off the sites, 1.44 Å from an atom of B. An atom of B (2.1 Å from the guest) lies off the sites, 1.44 Å from an atom of B."}, "B": {"energy, eV": 0.47, "form": "The guest is on a site of B, 0.04 Å from its centre. Empty or shared site: B (1.8 Å from the guest). An atom of B (2.1 Å from the guest) lies off the sites, 1.52 Å from an atom of B. An atom of B (2.1 Å from the guest) lies off the sites, 1.52 Å from an atom of B."}, "C": {"energy, eV": 0.89, "form": "The guest is on a site of B, 0.1 Å from its centre. An atom of B (2.5 Å from the guest) lies off the sites, 1.51 Å from an atom of B."}, "D": {"energy, eV": 3.99, "form": "The guest lies off the sites, 1.58 Å from the nearest."}}, "hops": [{"from": "A", "to": "B", "in which": "an atom of B moves 1.05 Å and an atom of B moves 1.05 Å", "top, eV": 0.68}, {"from": "B", "to": "C", "in which": "an atom of B moves 2.55 Å", "top, eV": 1.37}, {"from": "C", "to": "D", "in which": "an atom of B moves 2.52 Å and the guest moves 2.1 Å", "top, eV": 4.23}, {"from": "D", "to": "C", "in which": "an atom of B moves 2.52 Å and the guest moves 2.1 Å", "top, eV": 4.23}, {"from": "C", "to": "B", "in which": "an atom of B moves 2.55 Å", "top, eV": 1.37}, {"from": "B", "to": "A", "in which": "an atom of B moves 1.05 Å and an atom of B moves 1.05 Å", "top, eV": 0.68}]}, "notes_on_the_results": {"doubts": ["The search stopped with hops still untried that might give a lower path."]}, "run_times": ["r²SCAN relaxation of the perfect supercell, in our DFT code (192 atoms): 78 s on 16 vCPUs (AMD EPYC).", "r²SCAN single points at the full cutoff, on the fine mesh with a search for lower electronic states, and on the coarse mesh, in our DFT code, 4 runs (192 to 193 atoms): 706 to 1,827 s each on 16 vCPUs (AMD EPYC, Intel Xeon).", "single points in PBEsol, RPBE, optB86b-vdW, in our DFT code, 2 runs (192 to 193 atoms): 275 to 634 s each on 8 vCPUs (AMD EPYC).", "relaxations of a reference crystal or molecule in each functional, in our DFT code, 8 runs (1 to 36 atoms): 5 to 49 s each on 8 vCPUs (AMD EPYC, Intel Xeon).", "a search for forms and paths with the learned potential PET-OMat-S 1.0, which only proposes structures (193 atoms): 3,399 s on 8 vCPUs (AMD EPYC).", "a stretch of the search for the lowest path, which is many r²SCAN relaxations and elastic bands, in our DFT code, 20 runs (193 atoms): 687 to 7,215 s each on 16 vCPUs (AMD EPYC, Intel Xeon, Intel Xeon 6975P-C).", "a search for forms and paths with the learned potential PET-MAD-S 1.6, which only proposes structures (193 atoms): 6,379 s on 8 vCPUs (Intel Xeon).", "single points in HSE06, in our DFT code (193 atoms): 56 s on one H100."]}